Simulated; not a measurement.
{"formula": "CaLa4Cu6S10", "space_group": "P-1", "property": "band gap", "method": {"name": "HSE06, without phonons or spin–orbit coupling, but for the values that name the coupling", "program": "dft", "known_error": "In our tests on 80 compounds of Cu or Ag, HSE06 missed the measured gap by 0.35 eV on average, and was usually too narrow."}, "notes": ["HSE06's band edges were sought on its k-mesh, at points where the ground state's bands lie at or near their edges, and where its own levels pointed to a narrower gap. So a place that symmetry doesn't fix is usually taken from those bands, and is only rough.", "Coordinates of k are in the reciprocal axes of the conventional cell."], "structure": {"cell": {"a": 6.647, "b": 7.354, "c": 8.931, "alpha": 95.66, "beta": 105.8, "gamma": 90.33}, "sites": [["Ca", "1a", 0, 0, 0], ["La", "2i", 0.2265, 0.4273, 0.3314], ["La", "2i", 0.4354, 0.0902, 0.7446], ["Cu", "2i", 0.0607, 0.8335, 0.4505], ["Cu", "2i", 0.161, 0.3958, 0.9274], ["Cu", "2i", 0.2725, 0.6993, 0.8476], ["S", "2i", 0.0318, 0.9046, 0.7042], ["S", "2i", 0.1774, 0.407, 0.6723], ["S", "2i", 0.1942, 0.6781, 0.0864], ["S", "2i", 0.3786, 0.207, 0.0778], ["S", "2i", 0.4131, 0.7711, 0.4989]], "relaxed_in": "r²SCAN", "starting_structure": "a guess, made by putting other elements into another crystal's structure, and relaxing or resizing it with learned potentials"}, "values": {"band_gap_eV": 2.46, "gap_type": "indirect", "valence_top_at": "Γ", "conduction_bottom_at": "near k = (0.14, −0.02, 0.35)", "least_direct_gap_eV": 2.7, "least_direct_gap_at": "near k = (0.09, −0.03, 0.17)", "band_gap_with_spin_orbit_eV": 2.45}, "ground_state": {"method": "r²SCAN", "program": "dft", "energy_above_hull_meV_per_atom": 4, "band_gap_eV": 1.79, "magnetic_order": "none"}, "notes_on_the_results": {"notes": ["The gap with spin–orbit coupling is HSE06's, less the 0.01 eV that the coupling takes from the gap in r²SCAN on this structure."]}, "run_times": {"this_property": ["HSE06 single point with band energies (21 atoms, 30 k-points, bands at 8 k-points): 41 s on 32 vCPUs (AMD EPYC).", "r²SCAN+SOC single point with band energies (21 atoms, 30 k-points, with a search for the band edges over many further k-points): 44 s on 16 vCPUs (AMD EPYC).", "Together these used 34 vCPU-minutes.", "Of these, the runs added for a study of the band edges with spin–orbit coupling (methods run: r²SCAN+SOC) used 12 vCPU-minutes.", "A calculation may also rest on runs that weren't added for it."]}}